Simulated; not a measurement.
{"material": "F-43m AlP(110) on Cmcm TlI(001)", "family": "junctions of semiconductors and insulators", "design": {"substrate": "TlI", "film": "AlP", "fit": 1}, "method": "One abrupt interface between two stoichiometric slabs in vacuum, at 0 K, with the film strained to the substrate. Indices are on the axes of each space group's standard setting. Each crystal was relaxed beforehand in r²SCAN+rVV10 in VASP. The learned potential PET-MAD ranked its faces and endings, and with D3 chose the arrangement, and but for magnetic metals and some other magnets set the film's thinning and inner displacements and each slab's far face, which DFT holds as they are. r²SCAN+rVV10 in our DFT code (PAW, 480 eV, dipole correction) relaxed up to 6 Å on each side of the interface, and the same atoms of each slab alone, for up to three pairs of endings. The values are those of the pair with the highest work of separation less the cost of its two cuts, which is the potential's. Band edges are those of the unstrained bulk crystals in HSE06, plus any spin–orbit shift, lined up by the atoms' potentials in each slab's middle, and followed to the interface along any field there. The spin–orbit shifts of TlI are HSE06's own, on that build. They're how far the whole zone's edges move, against the mean potential, when the coupling is turned on.", "check_against_measurements": {"summary": "The valence offsets were compared with published measurements on 103 pairs, whatever face was measured, and the conduction offsets on 40, many of them derived from measured gaps. They were 0.91 and 0.93 eV off (root mean square). Half of the valence offsets were within 0.38 eV, but 19 missed by over 1 eV, and the worst by 3.9 eV. Sorted afterwards, those with a face that is said to be made neutral by a partly filled plane, or with a warning of a field, did no better than predicting no change, and those with a gap of over 6 eV were about 1.2 eV off. The work and the dipole are unchecked. About a fifth of the library was added after this comparison: most of its magnets, ordered alloys and semimetals, every crystal of over 24 atoms, and those with Pr, Nd or a noble gas.", "properties": {"valence offset": {"bar": "missed, with a mean error in a change of 0.92 eV, against a bar of 0.35 and 1.76 for predicting no change", "least_change_taken_as_resolved": "0.95 eV"}, "conduction offset": {"bar": "missed, with a mean error in a change of 0.70 eV, against a bar of 0.35 and 1.42 for predicting no change", "least_change_taken_as_resolved": "0.95 eV"}}}, "known_limit": "Our DFT code often warns that a k-mesh, which is shifted off Γ, lacks the crystal's symmetry. For 107 bulk crystals with that warning, the HSE06 gaps were within 0.1 eV of VASP's. Its effect on the slabs is untested.", "warnings": ["Nothing tests how far the two crystals would react in time, or whether this interface could be grown. Other faces, endings or oxygen contents can give very different values."], "caution": "Some of these results are doubtful; see the notes after them.", "substrate": {"formula": "TlI", "space_group": "Cmcm", "lattice_lengths_A": [4.593, 12.852, 5.215], "face": "(001)", "cells_in_the_ending": 1, "outer_planes_before_relaxing": "TlI, TlI at 2.6 Å", "on_the_relaxed_bare_face": "each element's outermost atom lies at a depth of 0.0 Å for I and 0.1 Å for Tl", "hse06_gap_eV": 2.14, "r2scan_rvv10_gap_without_spin_orbit_coupling_eV": 2.4, "spin_orbit_coupling_included": true, "bare_ionisation_energy_eV": 5.64, "bare_electron_affinity_eV": 3.5}, "film": {"formula": "AlP", "space_group": "F-43m", "lattice_lengths_A": [5.464, 5.464, 5.464], "face": "(110)", "cells_in_the_ending": 1, "outer_planes_before_relaxing": "AlP, AlP at 1.9 Å", "on_the_relaxed_bare_face": "each element's outermost atom lies at a depth of 0.0 Å for P and 0.6 Å for Al", "note": "The lattice lengths are the unstrained crystal's, and the bare levels the strained film's.", "hse06_gap_eV": 2.27, "r2scan_rvv10_gap_without_spin_orbit_coupling_eV": 1.86, "spin_orbit_coupling_included": false, "bare_ionisation_energy_eV": 6.42, "bare_electron_affinity_eV": 4.15}, "fit": "4 cells of AlP(110) on 3 of TlI(001), with [1-12] along [1-10], in 88.5 Å² and 122 atoms; the film is strained by +2.9% and +1.9% in the plane and −1.2% along its normal", "values": {"valence_offset_eV": 0.17, "conduction_offset_eV": 0.29, "work_of_separation_J_per_m2": 0.62, "shortest_distance_across_A": 2.66, "interface_dipole_eV": 0.94, "alignment": "staggered (type II), with the lower conduction edge in TlI and the higher valence edge in AlP"}, "standard_errors": {}, "definitions": {"valence_offset_eV": "The film's valence edge less the substrate's.", "conduction_offset_eV": "The film's conduction edge less the substrate's.", "work_of_separation_J_per_m2": "The energy to part the interface into two relaxed slabs, with the film still strained.", "shortest_distance_across_A": "The shortest distance between an atom of the substrate and one of the film.", "interface_dipole_eV": "How far joining raises the film's levels against the substrate's, from where a common vacuum level puts them."}, "search": ["the learned potential PET-MAD, with D3's dispersion, relaxed 32 placings, and has a work of separation of 0.60 J/m² for this one", "TlI ends, before relaxing and in one cell of its face, in TlI, TlI at 2.6 Å", "AlP ends, before relaxing and in one cell of its face, in AlP, AlP at 1.9 Å"], "other_endings": [], "bonding": "shortest distance across 2.66 Å (Al–I, the film's atom first); contacts within 1.17 times their covalent radii and 0.7 Å of both atoms' shortest: Al–I 3.4 per nm² at 2.66–2.73 Å, P–Tl 3.4 per nm² at 2.82–2.93 Å", "structure": {"cell_A": [[-2.296, 6.426, 0.0], [-11.482, -6.426, 0.0], [0.0, 0.0, 50.4]], "symbols": "Tl I Tl I Tl I Tl I Tl I Tl I Tl I Tl I Tl I Tl I Tl I Tl I Tl I Tl I Tl I Tl I Tl I Tl I Tl I Tl I Tl I Al P Al P Al P Al P Al P Al P Al P Al P Al P Al P Al P Al P Al P Al P Al P Al P Al P Al P Al P Al P Al P Al P Al P Al P Al P Al P Al P Al P Al P Al P Al P Al P Al P Al P Al P Al P Al P Al P Al P Al P", "substrate_atoms": 42, "positions_from_the_learned_potential_A": [[-4.6, -1.48, 7.36], [-6.89, 1.53, 7.29], [-4.59, 1.31, 9.88], [-4.6, 4.62, 9.91], [-4.59, -1.35, 12.58], [-6.89, 1.75, 12.58], [-4.59, 1.35, 15.19], [-4.59, 4.67, 15.19], [-4.59, -1.35, 17.8], [-6.89, 1.75, 17.8], [-4.57, 1.31, 20.26], [-4.57, 4.63, 20.17], [-4.39, -1.24, 22.95], [-5.8, 2.02, 23.59], [-2.3, 4.95, 7.36], [-2.3, 1.53, 7.29], [-11.48, -5.12, 9.88], [-11.48, -1.81, 9.91], [-2.3, 5.07, 12.58], [-2.3, 1.75, 12.58], [-11.48, -5.07, 15.19], [-11.48, -1.75, 15.19], [-2.3, 5.07, 17.8], [-2.3, 1.75, 17.8], [-11.42, -5.23, 20.44], [-11.53, -1.53, 20.57], [-2.12, 2.42, 22.98], [-3.35, 5.58, 23.67], [-9.19, -1.48, 7.36], [-9.19, -4.9, 7.29], [-9.19, 1.31, 9.88], [-6.89, -1.81, 9.91], [-9.19, -1.35, 12.58], [-9.19, -4.67, 12.58], [-9.19, 1.35, 15.19], [-6.89, -1.75, 15.19], [-9.19, -1.35, 17.8], [-9.19, -4.67, 17.8], [-9.24, 1.54, 20.4], [-7.02, -1.53, 20.51], [-9.68, -0.5, 23.58], [-10.05, -3.98, 23.55], [-0.97, 1.43, 42.52], [-10.41, -4.02, 43.11], [-9.34, -4.76, 41.14], [-2.47, 2.48, 41.07], [-1.29, 1.66, 39.14], [-10.49, -3.96, 39.18], [-9.34, -4.76, 37.26], [-2.47, 2.48, 37.26], [-1.3, 1.67, 35.35], [-10.51, -3.95, 35.35], [-9.34, -4.76, 33.44], [-2.47, 2.48, 33.44], [-1.3, 1.67, 31.53], [-10.51, -3.95, 31.53], [-9.34, -4.75, 29.62], [-2.46, 2.48, 29.61], [-1.29, 1.67, 27.68], [-10.52, -3.92, 27.72], [-9.18, -4.8, 25.99], [-2.45, 2.47, 25.8], [-3.27, -1.78, 42.52], [-3.52, 5.62, 43.11], [-2.45, 4.88, 41.14], [-4.77, -0.74, 41.07], [-3.59, -1.55, 39.14], [-3.6, 5.68, 39.18], [-2.45, 4.88, 37.26], [-4.77, -0.74, 37.26], [-3.6, -1.55, 35.35], [-1.32, -0.74, 35.35], [-2.45, 4.88, 33.44], [-4.77, -0.74, 33.44], [-3.6, -1.55, 31.53], [-1.32, -0.74, 31.53], [-2.43, 4.88, 29.64], [-4.76, -0.75, 29.63], [-3.55, -1.57, 27.73], [-1.3, -0.72, 27.74], [-2.31, 4.83, 25.97], [-4.7, -0.8, 25.83], [-7.86, 1.43, 42.52], [-5.82, 2.41, 43.11], [-4.74, 1.66, 41.14], [-7.07, -3.95, 41.07], [-8.18, 1.66, 39.14], [-5.9, 2.46, 39.18], [-4.75, 1.67, 37.26], [-7.07, -3.95, 37.26], [-8.19, 1.67, 35.35], [-5.92, 2.48, 35.35], [-4.75, 1.67, 33.44], [-7.07, -3.95, 33.44], [-8.19, 1.67, 31.53], [-5.92, 2.48, 31.53], [-4.73, 1.66, 29.64], [-9.35, 2.47, 29.61], [-8.18, 1.67, 27.67], [-5.92, 2.47, 27.74], [-4.64, 1.56, 25.98], [-9.26, 2.38, 25.69], [-10.15, -1.78, 42.52], [-8.12, -0.81, 43.11], [-7.04, -1.55, 41.14], [-11.66, -0.74, 41.07], [-10.47, -1.55, 39.14], [-8.19, -0.75, 39.18], [-7.04, -1.55, 37.26], [-11.66, -0.74, 37.26], [-10.49, -1.55, 35.35], [-8.21, -0.74, 35.35], [-7.04, -1.55, 33.44], [-11.66, -0.74, 33.44], [-10.49, -1.55, 31.53], [-8.21, -0.74, 31.53], [-7.03, -1.56, 29.65], [-11.65, -0.73, 29.63], [-10.5, -1.54, 27.7], [-8.23, -0.74, 27.72], [-6.73, -1.83, 26.3], [-11.6, -0.73, 25.8]], "relaxed_positions_A": [[-4.6, -1.48, 7.36], [-6.89, 1.53, 7.29], [-4.59, 1.31, 9.88], [-4.6, 4.62, 9.91], [-4.59, -1.35, 12.58], [-6.89, 1.75, 12.58], [-4.59, 1.35, 15.19], [-4.59, 4.67, 15.19], [-4.59, -1.35, 17.8], [-6.89, 1.75, 17.8], [-4.55, 1.3, 20.28], [-4.56, 4.61, 20.13], [-4.39, -1.24, 22.94], [-5.83, 2.03, 23.56], [-2.3, 4.95, 7.36], [-2.3, 1.53, 7.29], [-11.48, -5.12, 9.88], [-11.48, -1.81, 9.91], [-2.3, 5.07, 12.58], [-2.3, 1.75, 12.58], [-11.48, -5.07, 15.19], [-11.48, -1.75, 15.19], [-2.3, 5.07, 17.8], [-2.3, 1.75, 17.8], [-11.43, -5.22, 20.47], [-11.51, -1.51, 20.55], [-2.09, 2.41, 22.98], [-3.35, 5.59, 23.63], [-9.19, -1.48, 7.36], [-9.19, -4.9, 7.29], [-9.19, 1.31, 9.88], [-6.89, -1.81, 9.91], [-9.19, -1.35, 12.58], [-9.19, -4.67, 12.58], [-9.19, 1.35, 15.19], [-6.89, -1.75, 15.19], [-9.19, -1.35, 17.8], [-9.19, -4.67, 17.8], [-9.23, 1.48, 20.37], [-7.01, -1.6, 20.47], [-9.75, -0.5, 23.52], [-10.04, -3.96, 23.52], [-0.96, 1.43, 42.52], [-10.4, -4.02, 43.11], [-9.32, -4.76, 41.14], [-2.46, 2.48, 41.07], [-1.28, 1.66, 39.14], [-10.47, -3.96, 39.18], [-9.33, -4.76, 37.26], [-2.46, 2.48, 37.26], [-1.29, 1.67, 35.35], [-10.5, -3.95, 35.35], [-9.33, -4.76, 33.44], [-2.46, 2.48, 33.44], [-1.29, 1.67, 31.53], [-10.5, -3.95, 31.53], [-9.33, -4.75, 29.62], [-2.45, 2.48, 29.61], [-1.29, 1.67, 27.67], [-10.52, -3.92, 27.7], [-9.18, -4.8, 25.97], [-2.47, 2.49, 25.78], [-3.25, -1.78, 42.52], [-3.51, 5.62, 43.11], [-2.43, 4.88, 41.14], [-4.76, -0.73, 41.07], [-3.57, -1.55, 39.14], [-3.59, 5.68, 39.18], [-2.44, 4.88, 37.26], [-4.76, -0.73, 37.26], [-3.59, -1.55, 35.35], [-1.31, -0.73, 35.35], [-2.44, 4.88, 33.44], [-4.76, -0.73, 33.44], [-3.59, -1.55, 31.53], [-1.31, -0.73, 31.53], [-2.43, 4.88, 29.63], [-4.75, -0.74, 29.62], [-3.55, -1.56, 27.71], [-1.3, -0.71, 27.73], [-2.31, 4.84, 25.95], [-4.71, -0.79, 25.82], [-7.84, 1.43, 42.52], [-5.81, 2.41, 43.11], [-4.73, 1.66, 41.14], [-7.05, -3.95, 41.07], [-8.16, 1.66, 39.14], [-5.88, 2.47, 39.18], [-4.74, 1.67, 37.26], [-7.05, -3.95, 37.26], [-8.18, 1.67, 35.35], [-5.9, 2.48, 35.35], [-4.74, 1.67, 33.44], [-7.05, -3.95, 33.44], [-8.18, 1.67, 31.53], [-5.9, 2.48, 31.53], [-4.72, 1.66, 29.63], [-9.34, 2.47, 29.61], [-8.19, 1.68, 27.66], [-5.92, 2.47, 27.73], [-4.65, 1.56, 25.97], [-9.26, 2.4, 25.68], [-10.14, -1.78, 42.52], [-8.1, -0.8, 43.11], [-7.03, -1.55, 41.14], [-11.65, -0.73, 41.07], [-10.46, -1.55, 39.14], [-8.18, -0.75, 39.18], [-7.03, -1.55, 37.26], [-11.65, -0.73, 37.26], [-10.48, -1.55, 35.35], [-8.2, -0.73, 35.35], [-7.03, -1.55, 33.44], [-11.65, -0.73, 33.44], [-10.48, -1.55, 31.53], [-8.2, -0.73, 31.53], [-7.02, -1.55, 29.64], [-11.64, -0.73, 29.62], [-10.5, -1.53, 27.68], [-8.23, -0.73, 27.71], [-6.74, -1.82, 26.29], [-11.59, -0.73, 25.77]], "largest_force_eV_per_A": 0.037}, "notes_on_the_results": {"warnings": ["The joined cell has rearranged, moving an atom of I in TlI by 2.9 Å, and another search could end elsewhere.", "The comparison with measurements had no search of the whole zone, and took every spin–orbit shift from r²SCAN, so it doesn't test how the edges of TlI are found here."]}, "run_times": ["structure search with the learned potential PET-MAD and D3 (122 atoms): 324 s on 16 vCPUs (AMD EPYC).", "r²SCAN+rVV10 potentials and edges of a bulk crystal in our DFT code, 2 runs (2 to 4 atoms): 6 to 12 s each on 16 vCPUs (AMD EPYC).", "HSE06 band edges of a bulk crystal in our DFT code, 2 runs (2 to 4 atoms): 4 to 13 s each on 16 vCPUs (AMD EPYC).", "r²SCAN+rVV10 relaxation of a slab in our DFT code, 3 runs (42 to 122 atoms): 38 to 275 s each on 16 vCPUs (AMD EPYC, Intel Xeon).", "r²SCAN+rVV10 single point of a slab in our DFT code, 3 runs (42 to 122 atoms): 21 to 86 s each on 16 vCPUs (AMD EPYC).", "HSE06 band edges of TlI, at listed points and over the zone, in our DFT code (4 atoms): 14 s on 16 vCPUs (Intel Xeon).", "HSE06 band edges of TlI over the zone, without and with spin–orbit coupling, each started from r²SCAN, in our DFT code (4 atoms): 87 s on 16 vCPUs (Intel Xeon).", "HSE06 band edges of AlP, at listed points and over the zone, in our DFT code (2 atoms): 7 s on 16 vCPUs (Intel Xeon)."]}